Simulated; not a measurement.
{"formula": "Cd2GeP4", "space_group": "Pnma", "property": "Seebeck coefficient against doping and temperature", "of": {"carriers": "holes"}, "method": {"name": "Boltzmann equation at a constant relaxation time, on HSE06's bands with spin–orbit coupling, as our own script fitted them to its levels and r²SCAN's", "program": "The DFT code and BoltzTraP2 26.3.1", "known_error": "In our tests on 16 doped crystals with gaps under 1 eV in r²SCAN, it missed 66 measured coefficients by 20 μV/K in the median, and nine in ten by under 70. Our checks add no k-points between the lines that a note describes, so a value can occasionally be off by several times what they show, above all where many bands cross near an edge, as in a supercell."}, "notes": ["Each mass is that of one parabolic band with as many holes and the same conductivity or Seebeck coefficient.", "The values without an axis are for grains of all orientations side by side.", "While one sign of carrier conducts, the coefficient depends on how the relaxation time changes with energy, and not on its length. The second set of values has scattering in proportion to the density of states, which in doped crystals missed measurements by more, nearly always falling short, and sometimes had the wrong sign.", "The highest power factor is sought among the dopings of 10¹⁷ to 10²¹ per cm³ that give the coefficient the carriers' own sign, and leave the Fermi level within 0.5 eV of the gap.", "Doping only moves the Fermi level in the static crystal's bands, which is crude at 10²¹ per cm³. Phonon drag and polarons are left out, and whether the crystal can be so doped or so heated isn't calculated."], "structure": {"cell": {"a": 7.056, "b": 7.043, "c": 12.35}, "sites": [["Cd", "8d", 0.0914, 0.0185, 0.1331], ["Ge", "4c", 0.418, 0.25, 0.9206], ["P", "4c", 0.0959, 0.25, 0.4168], ["P", "4c", 0.0992, 0.25, 0.9621], ["P", "8d", 0.0433, 0.5151, 0.6708]], "relaxed_in": "r²SCAN", "starting_structure": "a guess, made by putting other elements into another crystal's structure, and relaxing or resizing it with learned potentials"}, "values": {"net_doping_per_cm3": [1e+18, 1e+19, 1e+20, 1e+21], "seebeck_coefficient_microvolt_per_K": {"300 K": [484, 292, 127, 40], "600 K": [588, 391, 204, 72], "900 K": [642, 449, 257, 98]}, "seebeck_coefficient_with_scattering_by_density_of_states_microvolt_per_K": {"300 K": [409, 220, 92, 6], "600 K": [522, 326, 150, 24], "900 K": [575, 381, 192, 45]}, "seebeck_coefficient_by_axis_microvolt_per_K": {"a": {"300 K": [524, 328, 140, 41], "600 K": [606, 408, 213, 74], "900 K": [655, 459, 264, 100]}, "b": {"300 K": [459, 270, 124, 65], "600 K": [588, 392, 214, 101], "900 K": [651, 471, 283, 126]}, "c": {"300 K": [452, 260, 107, null], "600 K": [558, 362, 181, null], "900 K": [611, 417, 226, 63]}}, "conductivity_over_relaxation_time_1e18_per_ohm_m_s": {"300 K": [0.043, 0.43, 4.3, 39], "600 K": [0.043, 0.43, 4.2, 38], "900 K": [0.041, 0.41, 4.1, 36]}, "conductivity_over_relaxation_time_by_axis_1e18_per_ohm_m_s": {"a": {"300 K": [0.056, 0.58, 7.1, 72], "600 K": [0.069, 0.69, 7.3, 69], "900 K": [0.071, 0.71, 7.2, 66]}, "b": {"300 K": [0.021, 0.2, 1.7, 21], "600 K": [0.018, 0.18, 1.7, 21], "900 K": [0.019, 0.18, 1.8, 21]}, "c": {"300 K": [0.054, 0.52, 4.0, null], "600 K": [0.041, 0.41, 3.7, null], "900 K": [0.035, 0.34, 3.2, 21]}}, "undoped_seebeck_coefficient_microvolt_per_K": {"600 K": -251, "900 K": -133}, "undoped_seebeck_coefficient_with_scattering_by_density_of_states_microvolt_per_K": {"600 K": null, "900 K": -18}, "undoped_seebeck_coefficient_by_axis_microvolt_per_K": {"a": {"600 K": 203, "900 K": 268}, "b": {"600 K": -897, "900 K": -609}, "c": {"600 K": null, "900 K": -34}}, "undoped_conductivity_over_relaxation_time_1e18_per_ohm_m_s": {"600 K": 3.8e-05, "900 K": 0.0042}, "undoped_conductivity_over_relaxation_time_by_axis_1e18_per_ohm_m_s": {"a": {"600 K": 4.3e-05, "900 K": 0.0048}, "b": {"600 K": 4.2e-05, "900 K": 0.0047}, "c": {"600 K": 2.9e-05, "900 K": 0.003}}, "undoped_carriers_of_each_sign_per_cm3": {"600 K": 360000000000000.0, "900 K": 4.3e+16}, "fermi_level_below_the_valence_band_top_eV": {"300 K": [-0.07, -0.01, 0.08, 0.33], "600 K": [-0.21, -0.09, 0.05, 0.31], "900 K": [-0.37, -0.19, 0.0, 0.3]}, "conductivity_mass_in_electron_masses": {"300 K": [0.65, 0.65, 0.66, 0.72], "600 K": [0.66, 0.66, 0.66, 0.74], "900 K": [0.68, 0.68, 0.69, 0.79]}, "seebeck_mass_in_electron_masses": {"300 K": [0.93, 0.95, 1.0, 1.3], "600 K": [1.0, 1.0, 1.1, 1.2], "900 K": [1.1, 1.1, 1.1, 1.2]}, "highest_power_factor_over_relaxation_time_1e10_W_per_m_K2_s": {"300 K": 6.9, "600 K": 21, "900 K": 38}, "doping_at_that_power_factor_per_cm3": {"300 K": 1e+20, "600 K": 5e+20, "900 K": 5e+20}, "seebeck_coefficient_at_that_power_factor_microvolt_per_K": {"300 K": 122, "600 K": 100, "900 K": 137}, "gap_of_these_bands_eV": 1.26}, "ground_state": {"method": "r²SCAN", "program": "dft", "energy_above_hull_meV_per_atom": 31, "magnetic_order": "none"}, "notes_on_the_results": {"notes": ["The bands are r²SCAN's, corrected by a fit to HSE06's own levels at 35 k-points. Near the edges the fit misses a point that is left out of it by about 4 meV, on average.", "The bands have a gap of 1.26 eV, against a gap of 0.86 eV in r²SCAN with spin–orbit coupling.", "The sums count the calculated bands' states within 1.2 eV of the band edges, with BoltzTraP2's limit on the Fermi function's argument (fd._FD_XMAX) set to 60. For the second set, our script finds the mean squared velocity at each energy in bins of 0.005 meV, on up to eight randomly shifted k-meshes.", "BoltzTraP2 interpolated the bands from 983 k-points that symmetry leaves distinct, and misses further points near the edges by about 2 meV. The crystal's lattice planes lie up to 12.4 Å apart, so each k-point near a band edge was put on a line of 16 across the zone, at right angles to those planes. As a check, the sums were repeated with lines of half as many, and with a Fourier series that is smoother from one line to the next, each time with other random shifts. That changes the given tables of Seebeck coefficients and conductivities by 5% or less, with a coefficient's size taken as at least 86 μV/K and at most 500. Any that it changes by over 5%, or doesn't give, is null, as is an axis's coefficient wherever its conductivity is. So is any mass or power factor that rests on one, or itself changes by over 10%, or whose best doping isn't settled.", "The undoped values hang on the gap, and the coefficient above all on the assumption that electrons and holes have the same relaxation time. At 600 and 900 K they hold only for a perfect crystal, since a real one's defects can outnumber so few carriers. At 300 K so few carriers cross the gap that they aren't given.", "The remaining notes are on the crystal's structure and ground state.", "At its size, the gap in r²SCAN is typically 20 to 40% too narrow, by our tests, and can be under half the real one."]}, "run_times": {"this_property": ["r²SCAN+SOC single point with band energies, 11 runs (28 atoms, 36 k-points): from 41 s (bands at 5 k-points) to 2.0 min (bands at 50 k-points) on 16 vCPUs, summing to 16 min.", "Gaussian-process model of a hybrid's correction to the bands, 3 runs: 2 s each on 4 vCPUs (AMD EPYC), summing to 6 s.", "HSE06+SOC single point with band energies, 5 runs (28 atoms, 8 k-points, bands at 6 k-points, light settings): 2.8 to 3.1 min each on 32 vCPUs (Intel Xeon), summing to 15 min.", "r²SCAN+SOC single point with band energies, 13 runs (28 atoms, 36 k-points): from 1.8 min (bands at 51 k-points) to 4.6 min (bands at 52 k-points) on 16 vCPUs (Intel Xeon), summing to 45 min.", "BoltzTraP2, band interpolation and Boltzmann transport, 3 runs (28 atoms, 14 bands): from 24 s to 33 s (both of those: 983 irreducible k-points) on 4 vCPUs (AMD EPYC), summing to 84 s.", "Together these used 24 vCPU-hours."]}}